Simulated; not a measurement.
{"property": "local vibrational modes of a defect", "host": "4H-SiC", "formula": "SiC", "defect": "B on a site of Si paired with O on a site of C", "symbol": "B_Si–O_C", "charge": "0", "space_group_of_the_host": "P6_3mc", "series": ["Local modes of B on a site of Si paired with another defect, in 4H-SiC", "Local modes of B_Si–O_C in 4H-SiC, by charge", "Local modes of B_Si–O_C(0) across hosts"], "method": "Every value is calculated by DFT, and not measured, in the plane-wave PAW program VASP 6.6.1, and is in the meta-GGA r²SCAN unless it's under another method's name. The cell has 96 sites, on the lattice of r²SCAN in our DFT code, with one mean-value k-point, a cutoff of 500 eV and the PAW files B_GW, C_GW_new, O_GW_new and Si. Each run began with a rough one in PBEsol. The form and spin that it starts from were the lowest at this charge in HSE06, in a search of many sites, shapes and spins in our DFT code, on an earlier build, in which this charge is stable for some Fermi levels. That leaves out states whose carrier spreads into the host's bands. Such a search misses a lower form in about 4% of cases. r²SCAN relaxed that start, and moved each light atom (B#1 and O#2) by ±0.02 Å along three axes. The other force constants began as the perfect supercell's in r²SCAN, with guessed springs for new bonds. Those that a local mode needs were then calculated, by further moves along it, until at least 95% of it lay along calculated moves. That analysis is by our own code. To compare methods, the screened hybrid HSE06 and the GGAs PBEsol and RPBE were each set to relax the defect in that cell, and to move it there along the highest of those modes, up to three (only the highest of a degenerate set), allowing for a small change in their shape. All keep that one lattice. Each method's own would change its values. There is no dispersion term, spin–orbit coupling, temperature or zero-point expansion of the lattice.", "lab_check": "For modes of heavier atoms, r²SCAN passed a check against 45 measured lines in semiconductors, with none in an oxide. It found no mode for one. Its harmonic values of the rest were 2.0% off on average and 9% at worst, and its changes between defects in one host were 8% off, with the right sign in 269 of the 270 that were over 3%. HSE06 was about 2% off, and PBEsol and RPBE 3 to 4% too low. Over both H and heavier atoms, 45 isotope shifts were 4.6% off. Most of the measured lines were read in abstracts, reviews and tables, and no mode in a gap of the host's bands was among them.", "known_error": "In 95 defects in oxides, nitrides and other crystals with wide gaps, a cell of about twice this size changed local modes by 0.5% on average and 2.6% at most, but for one that relaxed otherwise. A 2×2×2 k-mesh changed those of about 120 defects by 0.2% on average and 3% at most. Harder PAW files at 950 eV changed 115 defects' modes by 0.5% on average and 7% at most. Moving every atom changed three defects' by at most 0.2%. A mode near a band's edge can count as local in one cell and not in another, and one can be missed if it's weakly localised, above all in a gap, or if it lies mostly on a displaced neighbour. Under 1,000 cm⁻¹ HSE06's values, which come from its forces, are now and then rough. ", "definitions": "A local mode here lies outside the perfect crystal's phonon bands (over 1% above their top, or in a gap and 2.5% clear of them), and has at least 30% of its kinetic energy on the light atoms and their neighbours. The defect's other atoms may have modes of their own, which are given apart, and only where they were calculated and lie over 2% above the bands. The point group is that of the atoms within about 3 Å of the defect, to 0.05 Å. Modes that it makes degenerate are given as one, at their mean, since the cell's shape and its k-points can split them, and can lower the point group too. Wavenumbers are harmonic unless they're called anharmonic, and are for each element's commonest isotope. Whether a mode shows in infrared absorption or Raman scattering isn't calculated. A light atom's force constants and own wavenumbers are with every other atom held, along its three principal axes, and aren't lines of a spectrum. Its quartiles are those of the wavenumbers among which its kinetic energy along that axis is shared once all atoms move. Inside the host's bands these are rough, since they rest mostly on the perfect crystal's force constants, and are no sharp lines. A small v is a vacancy.", "structure_in_r²SCAN": {"shape": "One B lies 0.54 Å from a 4-fold site of Si, with 3 C at 1.66 Å. One O lies 0.36 Å from a 4-fold site of C, with 3 Si at 1.83 to 1.85 Å. Those two atoms are 2.78 Å apart.", "point_group": "Cs", "atoms_Å": {"B#1": "0.000 0.000 0.000", "O#2": "2.263 1.314 -0.952", "C#3": "0.395 0.234 1.590", "C#4": "0.408 -1.414 -0.757", "C#5": "-1.025 1.068 -0.752", "Si#6": "2.018 1.174 -2.759", "Si#7": "2.017 2.990 -0.204", "Si#8": "3.590 0.261 -0.203", "C#9": "3.493 -1.480 -0.827", "C#10": "0.477 0.279 -3.300"}, "largest_force_left_eV/Å": 0.004}, "electrons_in_r²SCAN": {"net_spin_μB": 1, "moments_in_the_atoms'_spheres_μB": {"B#1": 0.17}, "least_gap_within_one_spin_at_the_k_point_eV": 0.7, "energies_of_other_net_spins_above_it_unrelaxed_eV": {"3 μB": 3.11}}, "top_of_the_host's_phonon_bands_in_r²SCAN": "956 cm⁻¹, from the force constants of a perfect cell of 160 sites. Those lack the long-range field of the longest longitudinal optical waves, which may lie higher, or in a gap. Without that field a gap among the optical bands can also close, and a mode in it then isn't listed.", "local_modes": [{"r²SCAN_wavenumber_cm⁻¹": 711, "degeneracy": 1, "lies": "in the gap between the host's phonon bands, from 627 to 740 cm⁻¹", "motion": "It's mostly a motion of other atoms, with under a tenth of its kinetic energy on B#1 and O#2.", "shares_of_its_kinetic_energy": {"C#4": 0.17, "C#10": 0.13, "C#5": 0.12, "C#9": 0.11, "B#1": 0.05, "C#3": 0.02}, "moves_for_a_longest_of_1": {"B#1": "0.41 0.30 0.19", "O#2": "-0.06 -0.07 -0.02", "C#3": "0.22 0.14 0.27", "C#4": "-0.46 -0.87 0.16", "C#5": "-0.79 0.18 0.16", "Si#6": "-0.15 -0.08 -0.07", "Si#7": "-0.03 0.10 0.00", "Si#8": "0.08 -0.09 0.00", "C#9": "-0.71 0.35 -0.20", "C#10": "0.06 0.06 0.88"}, "changes_of_bonds_with_those_moves": {"B#1–C#4": 0.8, "B#1–C#5": 0.68, "O#2–Si#7": 0.15, "O#2–Si#8": 0.13}, "isotopes_in_r²SCAN": [{"change": "¹⁰B in place of ¹¹B at B#1", "wavenumber_cm⁻¹": 712, "shift_cm⁻¹": 1.6}], "by_method_cm⁻¹": {"r²SCAN": 711, "HSE06": 719, "PBEsol": 707, "RPBE": 711}, "methods'_range_as_%_of_their_mean": 1.7}], "light_atoms_in_r²SCAN": [{"atom": "B#1", "neighbours_Å": {"C#3": 1.655, "C#4": 1.655, "C#5": 1.66}, "principal_axes": [{"axis": "-0.02 0.59 0.81", "force_constant_eV/Å²": 22.0, "own_wavenumber_cm⁻¹": 737, "quartiles_cm⁻¹": [560, 750, 910]}, {"axis": "-0.55 0.67 -0.50", "force_constant_eV/Å²": 21.4, "own_wavenumber_cm⁻¹": 728, "quartiles_cm⁻¹": [560, 740, 880]}, {"axis": "0.83 0.46 -0.31", "force_constant_eV/Å²": 9.07, "own_wavenumber_cm⁻¹": 473, "quartiles_cm⁻¹": [410, 450, 480]}]}, {"atom": "O#2", "neighbours_Å": {"Si#6": 1.829, "Si#7": 1.852, "Si#8": 1.852}, "principal_axes": [{"axis": "0.27 0.26 0.93", "force_constant_eV/Å²": 14.7, "own_wavenumber_cm⁻¹": 500, "quartiles_cm⁻¹": [470, 510, 540]}, {"axis": "-0.53 0.85 -0.08", "force_constant_eV/Å²": 14.0, "own_wavenumber_cm⁻¹": 488, "quartiles_cm⁻¹": [420, 490, 510]}, {"axis": "0.80 0.47 -0.37", "force_constant_eV/Å²": 8.88, "own_wavenumber_cm⁻¹": 389, "quartiles_cm⁻¹": [310, 370, 430]}]}], "bonds_by_method_Å": {"mean from B#1 to C#3, C#4 and C#5": {"r²SCAN": 1.657, "HSE06": 1.65, "PBEsol": 1.639, "RPBE": 1.643}, "mean from O#2 to Si#6, Si#7 and Si#8": {"r²SCAN": 1.844, "HSE06": 1.843, "PBEsol": 1.852, "RPBE": 1.857}}, "host_crystal": {"primitive_cell_Å": ["3.0779 0.0000 0.0000", "-1.5390 2.6655 0.0000", "0.0000 0.0000 10.0772"], "supercell_matrices": {"96 sites": [[4, 2, 0], [-2, 2, 0], [1, 2, 1]]}}, "run_times": ["r²SCAN relaxation, force constants and local modes, in VASP, in the small cell (96 atoms): 3,463 s on 16 vCPUs (AMD EPYC).", "HSE06 relaxation and displacements, in VASP, in the small cell (96 atoms): 3,202 s on 32 vCPUs (AMD EPYC).", "PBEsol relaxation and displacements, in VASP, in the small cell (96 atoms): 436 s on 16 vCPUs (Intel Xeon).", "RPBE relaxation and displacements, in VASP, in the small cell (96 atoms): 357 s on 16 vCPUs (Intel Xeon).", "r²SCAN single point at another spin, in VASP, in the small cell (96 atoms): 100 s on 16 vCPUs (AMD EPYC)."]}